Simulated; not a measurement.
{"formula": "Sc4Co3Pt", "space_group": "R-3m", "property": "magnetocrystalline anisotropy and orbital moments", "method": {"name": "r²SCAN with spin–orbit coupling, in the projected form, by second variation, summed by tetrahedra", "program": "dft", "known_error": "On 20 ferromagnetic metals in our tests, given their measured structures and orders, it had the measured easy direction for 16 and the anisotropy constant within a factor of two for 10, but another order can reverse its sign. r²SCAN has no unique form for spins that can tilt. On 60 random magnets with small cells, in the DFT code but with smearing, older PAW data and coarser k-meshes, the spin–orbit part in its multicollinear form, which we trust less, differed from the projected form's by a median of 21%, and had the other sign for 6. In the projected form, second variation came within 10% of self-consistent runs for 56 of the 58 of those that had both."}, "notes": ["With so heavy an element, second variation can be a third off a self-consistent result.", "The anisotropy is for 0 K, and includes the dipolar energy. We haven't tested the orbital moments against measurements.", "An element's sites are numbered as they come in the structure.", "The remaining notes are on the crystal's structure and ground state.", "r²SCAN can give a metal moments that are too large, or that the real one lacks, and can choose the wrong order."], "caution": "The crystal's structure or ground state is in some doubt; see the notes after the results.", "structure": {"cell": {"a": 4.505, "c": 22.057}, "sites": [["Sc", "6c", 0, 0, 0.122], ["Sc", "6c", 0, 0, 0.3721], ["Co", "3a", 0, 0, 0], ["Co", "6c", 0, 0, 0.2497], ["Pt", "3b", 0, 0, 0.5]], "relaxed_in": "r²SCAN", "starting_structure": "a guess, made by putting other elements into another crystal's structure, and relaxing or resizing it with learned potentials"}, "values": {"anisotropy_constant_MJ_per_m3": 1.96, "anisotropy_energy_meV_per_magnetic_atom": 0.53, "easy_axis": "c", "direction_is_clear_of_the_k_point_error": true, "spin_magnetisation_T": 0.12, "orbital_moments_μB": {"spins along c": {"Sc1": -0.034, "Sc2": 0.002, "Co1": 0.044, "Co2": 0.041, "Pt": 0.042}, "spins along a": {"Sc1": -0.015, "Sc2": -0.017, "Co1": 0.047, "Co2": 0.041, "Pt": 0.039}}}, "ground_state": {"method": "r²SCAN", "program": "dft", "energy_above_hull_meV_per_atom": 0, "magnetic_order": "ferromagnetic"}, "notes_on_the_results": {"notes": ["Spin–orbit coupling is added to the collinear state by second variation. In r²SCAN the spin moments within atomic spheres are Sc1 −0.26, Sc2 −0.32, Co1 1.28, Co2 1.35, Pt 0.11 μB. The magnetic atoms are taken to be those of Co1 and Co2.", "The easy axis is c. Spins at right angles to it, along a, cost 0.53 meV per magnetic atom more, so K = 1.96 MJ/m³, to within about 0.14 from the k-points and how they are summed.", "In meV per magnetic atom, the energy along a less that along c is made of +0.53 from spin–orbit coupling in second variation with smearing, −0.01 from removing the smearing and +0.00 from the dipolar fields between the atoms (without a sample's shape). Half the change in each element's spin–orbit energy is Sc +0.00, Co −0.04, Pt +0.51. That splits what two elements cause together equally between them, and would add up to the first part if second order were exact.", "Orbital moments are means over a site's atoms, projected on orthogonalised (Löwdin) atomic orbitals, in second variation, and positive where parallel to the atom's spin.", "The anisotropy field 2|K|/M would be 41.2 T and the hardness 13.13, but no field, magnetic hardness or energy product is given as a value where μ₀M is under 0.2 T.", "The dipolar part is summed over the spin density of the run without spin–orbit coupling. It leaves out each atom's field on itself, taking an atom to be all the points that lie nearest to it.", "In its projected form, r²SCAN sees the spin density only along the direction that is being tested, so a tilt of the spins away from that direction has no exchange field.", "The finest k-mesh has 2,048 points. The directions' energies are summed on it by tetrahedra, which have no smearing but converge more slowly with the k-mesh. The density, the spin and orbital moments and the elements' shares have a Gaussian smearing of 0.1 eV. The PAW data and the cutoff, of 627 eV, are the defaults of the DFT code.", "The remaining notes are on the crystal's structure and ground state.", "Learned potentials relaxed some other structures of this formula and put them higher, and DFT didn't calculate them, so one may still be lower."]}, "run_times": {"this_property": ["r²SCAN single point (8 atoms, 256 k-points, spin-polarised): 47 s on 4 vCPUs (Intel Xeon).", "NumPy and SciPy, dipolar sum over the spin density: 9 s on 4 vCPUs (Intel Xeon).", "r²SCAN single point with force-theorem magnetic anisotropy, continued from the converged state (8 atoms, 256 k-points, 2,048-point k-mesh for the non-self-consistent bands, spin-polarised): 6.4 min on 4 vCPUs (Intel Xeon).", "Together these used 29 vCPU-minutes."]}}